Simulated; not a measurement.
{"material": "Pm-3m TiRu(110) on P-4m2 AlInAs₂(100) [zincblende (110)]", "family": "metals on semiconductors and insulators", "design": {"substrate": "AlInAs2", "film": "TiRu", "fit": 1}, "method": "One abrupt interface between two stoichiometric slabs in vacuum, at 0 K, with the film strained to the substrate. Indices are on the axes of each space group's standard setting. Each crystal was relaxed beforehand in r²SCAN+rVV10 in VASP. The learned potential PET-MAD ranked its faces and endings, and with D3 chose the arrangement, and but for magnetic metals and some other magnets set the film's thinning and inner displacements and each slab's far face, which DFT holds as they are. r²SCAN+rVV10 in our DFT code (PAW, 480 eV, dipole correction) relaxed up to 6 Å on each side of the interface, and the same atoms of each slab alone, for up to three pairs of endings. The values are those of the pair with the highest work of separation less the cost of its two cuts, which is the potential's less what the bare slabs gain in DFT. Band edges are those of the unstrained bulk crystals in HSE06, plus any spin–orbit shift from r²SCAN in VASP, lined up by the atoms' potentials in each slab's middle, and followed to the interface along any field there.", "check_against_measurements": {"summary": "The barriers were compared with published measurements on 249 pairs, whatever face was measured and with a pair's two barriers related by its measured gap, and were 0.45 eV off for electrons and 0.53 for holes (root mean square), with the largest misses on wide gaps. Their differences between two substrates under one metal beat predicting none, though for electrons only narrowly without the gaps of over 5 eV, but those between two metals on one substrate didn't: they were 0.44 eV off against 0.38, though 70% of those measured at 0.2 eV or more had the right sign. The works were compared with those of 62 pairs, mostly from liquid drops on ceramics or glass and then raised by 28% (the median by which the solid metals' calculated surface energies exceed their liquids' measured surface tensions), and were 0.76 J/m² too high on average, most of all on nitrides, SiC and diamond, and their differences were worse than predicting none (1.04 against 0.54 J/m²). The dipole is unchecked. Where two metals' barriers were calculated to differ by 0.65 eV or more, the measured difference was typically a third of that, so a ranking of metals is the calculation's, and may not hold in real contacts. The 25 electron barriers that were calculated at 0.6 eV or less, with 1.5 eV or more for holes, were 0.5 eV too low on average. About a fifth of the library was added after this comparison: most of its magnets, ordered alloys and semimetals, every crystal of over 24 atoms, and those with Pr, Nd or a noble gas. Eleven electron barriers with those metals, seven of them Cr's, were then 0.77 eV off, or 0.43 without Cr on BN, which was 2.2 eV too low. Three more were stopped unfinished.", "properties": {"electron barrier": {"bar": "missed, with an error in a change of substrate of 0.63 eV, against a bar of 0.40 and 1.31 for predicting no change", "least_change_taken_as_resolved": "0.65 eV"}, "hole barrier": {"bar": "missed, with an error in a change of substrate of 0.80 eV, against a bar of 0.40 and 1.71 for predicting no change", "least_change_taken_as_resolved": "0.8 eV"}}, "failed": {"a barrier's change between two metals on one substrate": "an error of 0.44 eV, against a bar of 0.40 and 0.38 for predicting no change", "work of separation": "an error in a change of 1.04 J/m², against a bar of 0.45 and 0.54 for predicting no change"}}, "known_limit": "Against measurements of liquid metals on crystals with a gap, this method's works of separation did worse than predicting no change. They are those of ideal, clean faces, and can be many times the measured ones, above all on diamond, SiC and nitrides.", "warnings": ["Under this face, AlInAs₂'s ordered cell has planes with unlike shares of In and Al, where a random alloy's are alike. So its bare levels and the values belong to this ordering and ending, and needn't be the alloy's.", "AlInAs₂ is a small ordered cell, which stands for a crystal whose mixed atoms are usually disordered. Its gap and band edges may differ from a random one's by a few tenths of an eV.", "Nothing tests how far the two crystals would react in time, or whether this interface could be grown. Other faces, endings or oxygen contents can give very different values."], "substrate": {"formula": "AlInAs2", "space_group": "P-4m2", "lattice_lengths_A": [4.14, 4.14, 5.898], "face": "(100)", "cells_in_the_ending": 1, "outer_planes_before_relaxing": "AlAs, InAs at 2.1 Å", "on_the_relaxed_bare_face": "each element's outermost atom lies at a depth of 0.0 Å for As, 0.8 Å for Al and 2.2 Å for In", "hse06_gap_eV": 1.4, "r2scan_rvv10_gap_without_spin_orbit_coupling_eV": 1.22, "spin_orbit_coupling_included": true, "bare_ionisation_energy_eV": 5.45, "bare_electron_affinity_eV": 4.05}, "film": {"formula": "TiRu", "space_group": "Pm-3m", "lattice_lengths_A": [3.064, 3.064, 3.064], "face": "(110)", "cells_in_the_ending": 1, "outer_planes_before_relaxing": "TiRu, TiRu at 2.2 Å", "on_the_relaxed_bare_face": "each element's outermost atom lies at a depth of 0.0 Å for Ti and 0.2 Å for Ru", "note": "The lattice lengths are the unstrained crystal's, and the bare levels the strained film's.", "bare_work_function_eV": 4.78}, "fit": "2 cells of TiRu(110) on 1 of AlInAs₂(100), with [1-10] along [010], in 24.4 Å² and 48 atoms; the film is strained by −3.7% and −4.5% in the plane and +3.2% along its normal", "values": {"electron_barrier_eV": 0.26, "hole_barrier_eV": 1.13, "work_of_separation_J_per_m2": 2.72, "shortest_distance_across_A": 2.44, "interface_dipole_eV": 0.47}, "standard_errors": {}, "definitions": {"electron_barrier_eV": "The substrate's conduction edge less the Fermi level.", "hole_barrier_eV": "The Fermi level less the substrate's valence edge.", "work_of_separation_J_per_m2": "The energy to part the interface into two relaxed slabs, with the film still strained.", "shortest_distance_across_A": "The shortest distance between an atom of the substrate and one of the film.", "interface_dipole_eV": "How far joining raises the film's levels against the substrate's, from where a common vacuum level puts them."}, "search": ["the learned potential PET-MAD, with D3's dispersion, relaxed 32 placings of 2 pairs of endings, and has a work of separation of 2.89 J/m² for this one", "AlInAs₂ ends, before relaxing and in one cell of its face, in AlAs, InAs at 2.1 Å", "TiRu ends, before relaxing and in one cell of its face, in TiRu, TiRu at 2.2 Å", "AlInAs₂'s indices are on its ordered cell's axes, and its (100) is the (110) face of its parent zincblende"], "other_endings": ["in the same DFT with AlInAs₂ ending in InAs, AlAs at 2.1 Å, which ranks 0.23 J/m² behind: electron barrier 0.30 eV, hole barrier 1.10 eV, dipole +0.57 eV and work of separation 2.49 J/m², with a bare ionisation energy of 5.31 eV for AlInAs₂ and Ru–In nearest across (its joined cell's furthest atom, of In, moved 0.26 Å)"], "bonding": "shortest distance across 2.44 Å (Ru–Al, the film's atom first); contacts within 1.17 times their covalent radii and 0.7 Å of both atoms' shortest: Ru–Al 8.2 per nm² at 2.44–2.78 Å, Ti–As 8.2 per nm² at 2.56–2.65 Å, Ti–Al 8.2 per nm² at 2.93 Å, Ru–As 8.2 per nm² at 2.97–2.99 Å", "structure": {"cell_A": [[4.14, 0.0, 0.0], [0.0, 5.898, 0.0], [0.0, 0.0, 50.4]], "symbols": "In As Al As In As Al As In As Al As In As Al As In As Al As In As Al As Ti Ru Ti Ru Ti Ru Ti Ru Ti Ru Ti Ru Ti Ru Ti Ru Ti Ru Ti Ru Ti Ru Ti Ru", "substrate_atoms": 24, "positions_from_the_learned_potential_A": [[4.14, 5.46, 7.71], [2.07, 4.08, 7.05], [2.07, 2.95, 9.23], [0.0, 1.6, 9.3], [0.0, 5.88, 11.39], [2.07, 4.27, 11.36], [2.07, 2.95, 13.44], [0.0, 1.6, 13.44], [0.0, 0.0, 15.51], [2.07, 4.3, 15.51], [2.07, 2.95, 17.58], [0.0, 1.6, 17.58], [0.0, 0.0, 19.65], [2.07, 4.3, 19.65], [2.07, 2.95, 21.72], [0.0, 1.6, 21.72], [0.0, 0.0, 23.79], [2.07, 4.3, 23.79], [2.06, 2.93, 25.82], [4.13, 1.6, 25.88], [4.14, 5.88, 27.92], [2.07, 4.29, 27.88], [2.06, 3.32, 30.13], [4.13, 1.55, 30.07], [2.05, 2.92, 43.35], [4.12, 4.39, 43.15], [4.12, 2.92, 41.1], [2.05, 4.4, 41.04], [2.05, 2.92, 38.84], [4.12, 4.4, 38.82], [4.12, 2.92, 36.62], [2.05, 4.4, 36.63], [2.05, 2.91, 34.38], [4.12, 4.4, 34.44], [4.12, 2.97, 32.17], [2.05, 4.38, 32.32], [2.05, 5.87, 43.35], [4.12, 1.45, 43.15], [4.12, 5.87, 41.1], [2.05, 1.45, 41.04], [2.05, 5.87, 38.84], [4.12, 1.45, 38.82], [4.12, 5.87, 36.62], [2.05, 1.45, 36.6], [2.05, 5.88, 34.36], [4.12, 1.43, 34.34], [4.12, 5.77, 32.07], [2.05, 1.42, 32.11]], "relaxed_positions_A": [[4.14, 5.46, 7.71], [2.07, 4.08, 7.05], [2.07, 2.95, 9.23], [0.0, 1.6, 9.3], [0.0, 5.88, 11.39], [2.07, 4.27, 11.36], [2.07, 2.95, 13.44], [0.0, 1.6, 13.44], [0.0, 0.0, 15.51], [2.07, 4.3, 15.51], [2.07, 2.95, 17.58], [0.0, 1.6, 17.58], [0.0, 0.0, 19.65], [2.07, 4.3, 19.65], [2.07, 2.95, 21.72], [0.0, 1.6, 21.72], [0.0, 0.0, 23.79], [2.07, 4.3, 23.79], [2.07, 2.94, 25.84], [4.14, 1.6, 25.87], [4.13, 5.87, 27.92], [2.06, 4.29, 27.89], [2.06, 3.29, 30.14], [4.13, 1.56, 30.04], [2.05, 2.93, 43.4], [4.12, 4.4, 43.2], [4.12, 2.93, 41.15], [2.05, 4.41, 41.09], [2.05, 2.93, 38.89], [4.12, 4.41, 38.87], [4.12, 2.93, 36.64], [2.05, 4.4, 36.66], [2.05, 2.92, 34.41], [4.12, 4.4, 34.45], [4.12, 2.96, 32.18], [2.05, 4.37, 32.33], [2.05, 5.88, 43.4], [4.12, 1.45, 43.2], [4.12, 5.88, 41.15], [2.05, 1.46, 41.09], [2.05, 5.88, 38.89], [4.12, 1.46, 38.87], [4.12, 5.87, 36.65], [2.05, 1.45, 36.64], [2.05, 5.88, 34.4], [4.12, 1.44, 34.37], [4.12, 5.78, 32.09], [2.05, 1.41, 32.18]], "largest_force_eV_per_A": 0.011}, "run_times": ["structure search with the learned potential PET-MAD and D3 (48 atoms): 69 s on 16 vCPUs (Intel Xeon).", "r²SCAN+rVV10 potentials and edges of a bulk crystal in our DFT code (4 atoms): 4 s on 16 vCPUs (AMD EPYC).", "HSE06 band edges of a bulk crystal in our DFT code (4 atoms): 7 s on 16 vCPUs (AMD EPYC).", "r²SCAN+rVV10 relaxation of a slab in our DFT code, 5 runs (24 to 48 atoms): 32 to 157 s each on 16 vCPUs (AMD EPYC).", "r²SCAN+rVV10 single point of a slab in our DFT code, 5 runs (24 to 48 atoms): 15 to 121 s each on 16 vCPUs (AMD EPYC, Intel Xeon)."]}